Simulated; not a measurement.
{"formula": "Fr2ReF7", "space_group": "C2/c", "property": "magnetic ground state among collinear orders", "method": {"name": "r²SCAN", "program": "dft", "known_error": "On insulators without a U in our tests, it told rightly whether a magnet has a net moment or is an antiferromagnet in 124 of 135, missed measured ordered moments by 0.4 μB on average, and gave an order to 9 of 22 that really have none."}, "notes": ["The moments are spins alone, and a site's is that within a sphere whose radius is about 0.4 of its atom's shortest bond. That holds only a third to three quarters of a 4d or 5d ion's spin.", "A label such as F1 counts that element's sites, in the structure's order.", "The values with spin–orbit coupling rest on a further run, with no atom moved and the spins started along c. All the others leave it out.", "Nearly all the compounds of Fr from which the hull is built are copies of like elements' compounds, so a missing competing phase is likelier than usual.", "With spin–orbit coupling a gap in r²SCAN is usually too narrow, so it needn't be nearer the real one than the gap without.", "The magnetic orders were compared without spin–orbit coupling, which is strong on Re, and can change which is lowest."], "caution": "Some of these results are doubtful; see the notes after them.", "structure": {"cell": {"a": 15.67, "b": 6.562, "c": 10.575, "beta": 134.1}, "sites": [["Fr", "8f", 0.1678, 0.0428, 0.2531], ["Re", "4e", 0, 0.526, 0.25], ["F", "4e", 0, 0.8235, 0.25], ["F", "8f", 0.0745, 0.3844, 0.9822], ["F", "8f", 0.0692, 0.2839, 0.402], ["F", "8f", 0.1532, 0.4661, 0.821]], "relaxed_in": "r²SCAN", "starting_structure": "a guess, made by putting other elements into another crystal's structure, with its cell estimated from like compounds, by learned potentials and a fit to DFT's volumes"}, "values": {"magnetic_order": "ferromagnetic", "kind_of_order_is_decided_in_this_method": false, "net_moment_μB_per_formula_unit": 2.0, "magnetisation_T": 0.12, "site_moments_μB": {"Re": 0.98, "F1": 0.03, "F2": 0.04, "F3": 0.03, "F4": 0.08}, "with_spin_orbit": {"sizes_of_spin_moments_μB": {"Re": 0.96}, "net_spin_moment_μB_per_formula_unit": 1.96}, "without_it_on_the_same_k_points": {"sizes_of_spin_moments_μB": {"Re": 0.98}, "net_spin_moment_μB_per_formula_unit": 2.0}, "list_of_orders": [{"order": "spins opposed in none of the Re–Re pairs at 5.30 Å and all at 6.35 Å", "energy_meV_per_magnetic_atom": -0.2}, {"order": "spins opposed in all of the Re–Re pairs at 5.30 Å and all at 6.35 Å", "energy_meV_per_magnetic_atom": -0.1}, {"order": "spins opposed in none of the Re–Re pairs at 5.30 Å and half at 6.35 Å", "energy_meV_per_magnetic_atom": -0.1}, {"order": "spins opposed in half of the Re–Re pairs at 5.30 Å and none at 6.35 Å", "energy_meV_per_magnetic_atom": -0.1}, {"order": "parallel spins", "energy_meV_per_magnetic_atom": 0}]}, "ground_state": {"method": "r²SCAN", "program": "dft", "energy_above_hull_meV_per_atom": 0}, "notes_on_the_results": {"notes": ["By their coarse meshes of k-points, the list's energies can be several meV off.", "The lowest orders that were compared lie within 1 meV per magnetic atom of each other, so in this method the crystal would order only below about 10 K, if at all, unless other pairs of spins couple more strongly.", "The magnetic order is undecided, since the lowest states are too close to rank with confidence. One of them has opposed spins and no net moment, and the values are for another.", "No state is clearly lower than this one, of those found from ten collinear starts. The list's distances and energies, per Re, are from rougher runs with fewer k-points, on the structure relaxed from parallel spins. With the two compared states relaxed and with the full k-points, the lowest of them lies 0.1 meV per Re below this state, which is too little to count. The list leaves out further states, from 0.0 up.", "Without a U, the gap in r²SCAN of a compound with moments on an open d shell can be several times too narrow."]}}